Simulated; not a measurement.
{"series": "180° walls in monolayers of SnS's type, with Ge and X", "what_changes": "the element X", "about": "These values are gathered from the members' own records, and the series may have further members that aren't given here. A pair of members is compared in the methods that have both. The methods disagree on it if two put it in opposite orders, each by more than any stated margin, and it's otherwise too close to tell if one is within that margin. Signs are counted likewise. A percentage is null where the mean size is within the margin. Agreement between methods doesn't show that they're right.", "quantities": [{"quantity": "the lower wall's energy in the wider stripes, in meV/Å", "methods_and_checks": ["Plane-wave PAW DFT in VASP, for free-standing layers with static nuclei, each in its method's own structure. Each layer's type of structure is assumed, and it may never have been made in that form. These walls weren't checked against measurements."], "members": [{"member": "GeS", "r²SCAN+rVV10": 175.36, "PBEsol": 62.64, "LDA": 57.01}, {"member": "GeSe", "note": "Its own record lists a doubt.", "r²SCAN+rVV10": 160.98, "PBEsol": 31.0, "LDA": 29.51}, {"member": "GeTe", "note": "Its own record lists a doubt.", "r²SCAN+rVV10": 84.59}], "agreement": {"margin": 0.1, "all methods": {"on_each_member's_sign": {"agree": 2, "disagree": 0}, "on_each_pair's_order": {"agree": 1, "disagree": 0}}, "PBEsol against r²SCAN+rVV10": {"on_each_member's_sign": {"agree": 2, "disagree": 0}, "on_each_pair's_order": {"agree": 1, "disagree": 0}, "mean_difference": -121.0, "mean_absolute_difference_as_percent_of_the_mean_size": 72.2, "mean_absolute_difference_in_changes_between_members_as_percent_of_their_mean_size": 120.0}, "LDA against r²SCAN+rVV10": {"on_each_member's_sign": {"agree": 2, "disagree": 0}, "on_each_pair's_order": {"agree": 1, "disagree": 0}, "mean_difference": -125.0, "mean_absolute_difference_as_percent_of_the_mean_size": 74.3, "mean_absolute_difference_in_changes_between_members_as_percent_of_their_mean_size": 91.2}}}]}